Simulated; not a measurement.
{"series": "Single impacts of Ar on bare Mo(110), along the normal, aimed at a point 0.1 Å from the highest Mo atom", "what_changes": "the impact's energy", "about": "These values are gathered from the members' own records, and the series may have further members that aren't given here. A pair of members is compared in the methods that have both. The methods disagree on it if two put it in opposite orders, each by more than any stated margin, and it's otherwise too close to tell if one is within that margin. Signs are counted likewise. A percentage is null where the mean size is within the margin. Agreement between methods doesn't show that they're right.", "quantities": [{"quantity": "the share of its energy that the projectile takes away, in %", "methods_and_checks": ["Each value is from one trajectory of a neutral atom into a slab at rest, by Born–Oppenheimer dynamics in VASP in the functional that is named. In r²SCAN this method passed our check against measured scattering and trapping of noble gases on Pt and W, which doesn't test damage or sputtering. The periodic cells are small, which can change what leaves and the damage. Such cells were tested against much larger ones with Ar, on a learned potential. Where either cell lost an atom off its top, both lost as many in about 70%. The counts of broken bonds differed by 28% of their mean. Bonds are judged by distance."], "members": [{"member": "15 eV", "note": "In r²SCAN: The Ar is reflected, and keeps 4.43 eV (29.6% of its energy). Nothing else leaves within 310 fs. No bond is left broken or new.", "r²SCAN": 29.6, "PBEsol": 28.4, "RPBE": 31.0}, {"member": "25 eV", "note": "In r²SCAN: The Ar is reflected, and keeps 6.56 eV (26.2% of its energy). Nothing else leaves within 367 fs. No bond is left broken or new.", "r²SCAN": 26.2}, {"member": "35 eV", "note": "In r²SCAN: The Ar is reflected, and keeps 8.59 eV (24.5% of its energy). Nothing else leaves within 702 fs. No bond is left broken or new. Its own record lists a doubt.", "r²SCAN": 24.5}, {"member": "50 eV", "note": "In r²SCAN: The Ar is reflected, and keeps 11.59 eV (23.2% of its energy). Nothing else leaves within 579 fs. Once relaxed, atoms of the slab that have moved by over 1 Å: 3 Mo (the deepest began 2.1 Å beneath the host's top), of which 2 took a like atom's place. The furthest move is 2.64 Å. Bonds between its remaining atoms that are broken: 16 Mo–Mo. New ones: 10 Mo–Mo (2.66 to 3.21 Å). Its own record lists a doubt.", "r²SCAN": 23.2}, {"member": "75 eV", "note": "In r²SCAN: The Ar is reflected, and keeps 16.51 eV (22.0% of its energy). Nothing else leaves within 701 fs. Once relaxed, atoms of the slab that have moved by over 1 Å: 3 Mo (the deepest began 2.1 Å beneath the host's top), of which 2 took a like atom's place. The furthest move is 2.64 Å. Bonds between its remaining atoms that are broken: 16 Mo–Mo. New ones: 10 Mo–Mo (2.66 to 3.21 Å). Its own record lists a doubt.", "r²SCAN": 22.0}]}, {"quantity": "the projectile's greatest depth beneath the host's highest atom, in Å", "methods_and_checks": ["Each value is from one trajectory of a neutral atom into a slab at rest, by Born–Oppenheimer dynamics in VASP in the functional that is named. In r²SCAN this method passed our check against measured scattering and trapping of noble gases on Pt and W, which doesn't test damage or sputtering."], "members": [{"member": "15 eV", "r²SCAN": -1.54, "PBEsol": -1.53, "RPBE": -1.55}, {"member": "25 eV", "r²SCAN": -1.4}, {"member": "35 eV", "note": "Its own record lists a doubt.", "r²SCAN": -1.3}, {"member": "50 eV", "note": "Its own record lists a doubt.", "r²SCAN": -1.2}, {"member": "75 eV", "note": "Its own record lists a doubt.", "r²SCAN": -1.09}]}, {"quantity": "the greatest kinetic energy of any of the slab's atoms, in eV", "methods_and_checks": ["Each value is from one trajectory of a neutral atom into a slab at rest, by Born–Oppenheimer dynamics in VASP in the functional that is named. In r²SCAN this method passed our check against measured scattering and trapping of noble gases on Pt and W, which doesn't test damage or sputtering."], "members": [{"member": "15 eV", "r²SCAN": 8.71, "PBEsol": 8.93, "RPBE": 8.45}, {"member": "25 eV", "r²SCAN": 15.97}, {"member": "35 eV", "note": "Its own record lists a doubt.", "r²SCAN": 23.4}, {"member": "50 eV", "note": "Its own record lists a doubt.", "r²SCAN": 34.86}, {"member": "75 eV", "note": "Its own record lists a doubt.", "r²SCAN": 54.37}]}, {"quantity": "the potential energy at the step with the greatest force on the projectile, in eV", "methods_and_checks": ["Single points in VASP on structures from one r²SCAN trajectory for each member, counted from the slab at rest and the projectile far away. All the methods share those structures, and what an impact leaves is partly chance, so their agreement doesn't make a jump between members a trend. No such energy has been checked against a measurement."], "members": [{"member": "15 eV", "r²SCAN": 11.45, "r²SCAN+rVV10": 11.25, "PBEsol": 10.67, "RPBE": 11.94}, {"member": "25 eV", "r²SCAN": 18.76, "r²SCAN+rVV10": 18.57, "PBEsol": 17.81, "RPBE": 19.25}, {"member": "35 eV", "note": "Its own record lists a doubt.", "r²SCAN": 25.92, "r²SCAN+rVV10": 25.73, "PBEsol": 24.85, "RPBE": 26.43}, {"member": "50 eV", "note": "Its own record lists a doubt.", "r²SCAN": 36.24, "r²SCAN+rVV10": 36.01, "PBEsol": 35.0, "RPBE": 36.74}, {"member": "75 eV", "note": "Its own record lists a doubt.", "r²SCAN": 54.2, "r²SCAN+rVV10": 54.02, "PBEsol": 52.87, "RPBE": 54.78}], "agreement": {"margin": 0.2, "all methods": {"on_each_member's_sign": {"agree": 5, "disagree": 0}, "on_each_pair's_order": {"agree": 10, "disagree": 0}}, "r²SCAN+rVV10 against r²SCAN": {"on_each_member's_sign": {"agree": 5, "disagree": 0}, "on_each_pair's_order": {"agree": 10, "disagree": 0}, "mean_difference": -0.198, "mean_absolute_difference_as_percent_of_the_mean_size": 0.7, "mean_absolute_difference_in_changes_between_members_as_percent_of_their_mean_size": 0.1}, "PBEsol against r²SCAN": {"on_each_member's_sign": {"agree": 5, "disagree": 0}, "on_each_pair's_order": {"agree": 10, "disagree": 0}, "mean_difference": -1.07, "mean_absolute_difference_as_percent_of_the_mean_size": 3.7, "mean_absolute_difference_in_changes_between_members_as_percent_of_their_mean_size": 1.3}, "RPBE against r²SCAN": {"on_each_member's_sign": {"agree": 5, "disagree": 0}, "on_each_pair's_order": {"agree": 10, "disagree": 0}, "mean_difference": 0.514, "mean_absolute_difference_as_percent_of_the_mean_size": 1.8, "mean_absolute_difference_in_changes_between_members_as_percent_of_their_mean_size": 0.2}}}, {"quantity": "the lasting energy of the relaxed slab and of all that left it, in eV", "methods_and_checks": ["Single points in VASP on structures from one r²SCAN trajectory for each member, counted from the slab at rest and the projectile far away. All the methods share those structures, and what an impact leaves is partly chance, so their agreement doesn't make a jump between members a trend. No such energy has been checked against a measurement. The periodic cells are small, which can change what leaves and the damage. Such cells were tested against much larger ones with Ar, on a learned potential. Where either cell lost an atom off its top, both lost as many in about 70%. The counts of broken bonds differed by 28% of their mean. Bonds are judged by distance."], "members": [{"member": "15 eV", "note": "No bond is left broken or new."}, {"member": "25 eV", "note": "No bond is left broken or new."}, {"member": "35 eV", "note": "No bond is left broken or new. Its own record lists a doubt."}, {"member": "50 eV", "note": "One k-point couples the damage to its periodic images, so each method's value includes +0.52 eV, by which a shifted 2×2 mesh changes r²SCAN's on the same structures. Its own record lists a doubt.", "r²SCAN": 2.97, "r²SCAN+rVV10": 3.07, "PBEsol": 3.04, "RPBE": 2.8}, {"member": "75 eV", "note": "One k-point couples the damage to its periodic images, so each method's value includes +0.54 eV, by which a shifted 2×2 mesh changes r²SCAN's on the same structures. Its own record lists a doubt.", "r²SCAN": 2.99, "r²SCAN+rVV10": 3.08, "PBEsol": 3.06, "RPBE": 2.81}], "agreement": {"margin": 0.3, "all methods": {"on_each_member's_sign": {"agree": 2, "disagree": 0}, "on_each_pair's_order": {"agree": 0, "disagree": 0, "too_close_to_tell": 1}}, "r²SCAN+rVV10 against r²SCAN": {"on_each_member's_sign": {"agree": 2, "disagree": 0}, "on_each_pair's_order": {"agree": 0, "disagree": 0, "too_close_to_tell": 1}, "mean_difference": 0.095, "mean_absolute_difference_as_percent_of_the_mean_size": 3.2, "mean_absolute_difference_in_changes_between_members_as_percent_of_their_mean_size": null}, "PBEsol against r²SCAN": {"on_each_member's_sign": {"agree": 2, "disagree": 0}, "on_each_pair's_order": {"agree": 0, "disagree": 0, "too_close_to_tell": 1}, "mean_difference": 0.07, "mean_absolute_difference_as_percent_of_the_mean_size": 2.3, "mean_absolute_difference_in_changes_between_members_as_percent_of_their_mean_size": null}, "RPBE against r²SCAN": {"on_each_member's_sign": {"agree": 2, "disagree": 0}, "on_each_pair's_order": {"agree": 0, "disagree": 0, "too_close_to_tell": 1}, "mean_difference": -0.175, "mean_absolute_difference_as_percent_of_the_mean_size": 5.9, "mean_absolute_difference_in_changes_between_members_as_percent_of_their_mean_size": null}}}]}